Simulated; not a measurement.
{"formula": "TlAlP4O12", "space_group": "C2/m", "property": "orbital make-up of the electronic states", "method": {"name": "r²SCAN, with Löwdin's projections of the states", "program": "our DFT code", "known_error": "In our tests on 61 crystals, our DFT code and VASP agreed within 0.05 eV on a centre and 1 point on a share nine times in ten, but another choice of orbitals often changes a share by 10 to 60% of itself, and typically moves a centre by 0.1 eV, or by 0.3 for an early metal's d and 0.7 for a metal's p."}, "notes": ["Our DFT code projects the states on free atoms' orbitals, made orthogonal by Löwdin's method, and our own script averages over energy, so counts and shares are approximate.", "A shell's centre is the mean energy of the middle 80% of its filled states, over all its element's atoms, and its marks are the means around their 10% and 90% points. Its count includes its share of the bonds, so a formally empty shell has one too.", "Energies are from the valence-band top, and states are counted down to −12 eV, or −17 for Tl 6s. A shell may have gaps between its marks, so its centre is a mean and needn't be a level. Weight in a distant band can pull a mark far out, and the centre too.", "The shares of the highest filled and the lowest empty state are means over any states that are degenerate with them. Those within 0.3 eV can differ, since a flatter band nearby can outweigh that state.", "The rest of the states lies in shells that aren't named, such as most elements' outer s, or in no orbital, as between the atoms.", "These states are calculated without spin–orbit coupling, which would split Tl 6p.", "The remaining notes are on the crystal's structure and ground state.", "The gap in r²SCAN is typically 20 to 30% too narrow, by our tests.", "With spin–orbit coupling a gap in r²SCAN is usually too narrow, so it needn't be nearer the real one than the gap without."], "caution": "Some of these results are doubtful; see the notes after them.", "values": {"filled_shells": {"Tl 6s": {"electrons_per_atom": 1.9, "centre_eV": -1.41, "lower_mark_eV": -4.4, "upper_mark_eV": 0.0}, "Tl 6p": {"electrons_per_atom": 0.4, "centre_eV": -3.12, "lower_mark_eV": -5.7, "upper_mark_eV": -0.8}, "Al 3p": {"electrons_per_atom": 0.8, "centre_eV": -6.04, "lower_mark_eV": -7.7, "upper_mark_eV": -3.2}, "P 3p": {"electrons_per_atom": 1.1, "centre_eV": -6.22, "lower_mark_eV": -10.2, "upper_mark_eV": -2.4}, "O 2p": {"electrons_per_atom": 5.0, "centre_eV": -3.55, "lower_mark_eV": -7.8, "upper_mark_eV": -1.0}}, "shares_within_0.3_eV_of_the_valence_band_top_percent": {"O 2p": 48, "Tl 6s": 45, "Tl 6p": 3, "P 3p": 2, "the rest": 2}, "shares_within_0.3_eV_of_the_conduction_band_bottom_percent": {"Tl 6p": 71, "O 2p": 5, "Al 3p": 2, "P 3p": 2, "the rest": 20}, "shares_of_the_highest_filled_state_percent": {"O 2p": 51, "Tl 6s": 43, "Tl 6p": 2, "P 3p": 1, "the rest": 2}, "shares_of_the_lowest_empty_state_percent": {"Tl 6p": 59, "O 2p": 5, "Al 3p": 3, "P 3p": 1, "the rest": 31}}, "structure": {"cell": {"a": 16.739, "b": 12.367, "c": 5.083, "beta": 100.81}, "sites": [["Tl", "4i", 0.0939, 0, 0.7495], ["Al", "4e", 0.25, 0.25, 0], ["P", "8j", 0.0784, 0.2285, 0.1635], ["P", "8j", 0.193, 0.3792, 0.4709], ["O", "4g", 0, 0.2896, 0], ["O", "4i", 0.3345, 0, 0.6012], ["O", "8j", 0.0556, 0.1279, 0.2853], ["O", "8j", 0.1083, 0.3193, 0.3875], ["O", "8j", 0.1401, 0.2225, 0.9838], ["O", "8j", 0.2221, 0.37, 0.7651], ["O", "8j", 0.249, 0.1561, 0.7037]], "relaxed_in": "r²SCAN", "starting_structure": "a guess, made by putting other elements into another crystal's structure, and relaxing or resizing it with learned potentials"}, "ground_state": {"method": "r²SCAN", "program": "our DFT code", "energy_above_hull_meV_per_atom": 0, "magnetic_order": "none"}, "notes_on_the_results": {"notes": ["What a shell has below the lowest energy that is counted, as in the 2s bands of N, O and F, is left out, so its count can be short. That limit may run through a band here, so the marks and centres of P 3p may depend on it."]}, "run_times": {"this_property": ["Our DFT code, r²SCAN single point with density of states (36 atoms, 45 k-points, 396-point k-mesh for the density of states): 2.5 min on 16 vCPUs (Intel Xeon)."]}}